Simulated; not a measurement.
{"film": "amorphous InGaZnO₄ (cooled at 270 K/ps)", "defect": "one H in an oxygen vacancy", "series": "Single H atoms in oxygen vacancies in amorphous InGaZnO₄ (cooled at 270 K/ps), from site to site", "method": "Plane-wave PAW DFT in our DFT code, at the one k-point (¼, ¼, ¼) and at the film's own fixed lattice. r²SCAN found the structures, with the middle of a smooth cutoff at 330 eV in the searches and then at 540 eV. HSE06, DD-PBE0 and HISS are single points at those structures, at 510 eV. DD-PBE0 has 1/ε∞ = 0.279 of exact exchange, by the film's calculated ε∞, and HISS is a double range-separated hybrid. An even number of electrons was relaxed without spin, and then tested for a lower magnetic state in r²SCAN, but in the hybrids only at saddles with a narrow gap. \"HSE06, relaxed\" is no single point, but has each structure converged again in HSE06. At each charge DFT relaxed starting structures about the site, and for a full shell that stayed there a learned potential proposed more. The lowest form at the site was taken, which needn't be the lowest in the cell. Where hops were searched, it then settled, step by step, into any lower minimum that it reaches with its electrons kept, either over less than 0.2 eV or, if that minimum is no hop away, by a way no higher than its lowest hop. Values are for the settled form unless they say otherwise. Only forms with the H on metal were searched, and a hydroxyl beside trapped electrons may lie lower. Further electrons count as the defect's if a metal within 4.2 Å of the H has a good share of them, so their trap may be a new bond beside it. Some starts at −1 moved metals or an O by 1 to 3 Å to make room for one, and how fast such a form arises is unknown. The learned potential followed up only the first round of those starts, and only where that gave a new or lower form. A hop moves an O or H by over 1.5 Å to another site, or changes what an H is bonded to. It keeps any trapped electrons at every minimum and saddle on its way, and in r²SCAN has a barrier back of at least 0.15 eV. Its barrier is r²SCAN's highest saddle over the start, with no zero-point energy or correction for images. Where it has several, those within 0.1 eV of that one were tested too, and some lower ones, as where its prefactor is large. Its rate adds the waiting time over any of them that lengthens the wait by a quarter or more in some method. An untested one may still be the slowest. A rate is along that one way, and counts no time in any minimum but the start. A hop's end may fall further. A single hop may be undone, so these aren't the activation energies of diffusion. Climbing-image nudged elastic bands (NEBs) ran towards the likeliest neighbouring minima. A saddle was sought at each hump, and any that converged was relaxed down both sides, until saddles, or NEBs with no hump, joined the two ends, or a few rounds had run. The lowest hops found are given, with each sort of end in turn. Rates are from harmonic transition-state theory with quantum modes and no thermal expansion, times Skodje and Truhlar's tunnelling factor for a parabolic barrier. A prefactor is one saddle's rate divided by exp(−barrier/kT), so it includes the zero-point energy, which the barrier leaves out. Every method's rate has r²SCAN's prefactor, in which any other mode within 15 cm⁻¹ of zero counts as 15. The modes are the whole cell's, at the lower cutoff. Structures and charges are r²SCAN's. In, Ga and Zn count as bonded to O within 2.65, 2.35 and 2.5 Å, and to H within 2.45, 2.2 and 2.25. A bond to O is broken or made if it passes that by 0.15 Å on both sides. Coordinates are in Å from the O, the vacant site, the H or the middle of two H.", "film's_making": "The film is modelled by 8 cubic, periodic and stoichiometric cells of 168 atoms, with no surface and no hydrogen of their own. A learned potential cooled each from a melt, at 270 K/ps from 1,900 to 700 K, at no pressure. r²SCAN relaxed the cells to zero pressure, though a cube keeps a shear stress of about 1 GPa, and aged them: it put a vacancy (neutral, and +2) or a proton at each O, or a hydride beside each metal atom, relaxed, undid that and relaxed again, and kept any form that was over 0.04 eV lower with no O–O or metal–metal bond. A wider search can still find lower ones. A sputtered or ALD film isn't made so, and its structure may differ.", "known_errors": "At 34 sites r²SCAN's search was repeated with twice the effort and another seed. Of their 50 lowest barriers, 37 stayed within 0.05 eV. The rest moved by a median of 24%, and three several-fold, mostly as the defect began in another form. At the full cutoff and with opposite finite differences, 12 hops' r²SCAN prefactors moved by 0.08 of a decade (root mean square; 20%), but the harmonic approximation itself wasn't tested. Converged again in cells eight times as large, in r²SCAN at the lower cutoff, 61 barriers moved by 0.10 eV (root mean square; 12% of their mean), and most where the defect rearranges the film widely. Nine more had saddles whose filled level lay over r²SCAN's conduction edge or within 0.3 eV of it, and at least four of those ionised. Even with their electrons kept at the defect, the nine fell by 25% on average (17% in HSE06 at those structures), and two by over 75%. At the same structures, 31 r²SCAN barriers differed in VASP by 0.05 eV (root mean square; 6%). Against the RPA at the same structures, 36 barriers of defects with H were on average 12% lower in r²SCAN, and 7 to 8% in HSE06 and DD-PBE0, while HISS's scattered by 12%. For 24 of bare vacancies, the root mean square difference was 5% in HSE06 and DD-PBE0, 10% in r²SCAN and 14% in HISS.", "lab_check": "We found no measured barrier or rate that is known to be this defect's, so these values are unchecked. Models of films' anneals and transistors' drift that were built on like calculations have missed their tests against measurements.", "cell": {"atoms": "In24 Ga24 Zn24 O96", "side_Å": 12.87, "film's_density_g/cm³": 5.75}, "site": "cell 4, site 79 (InGaZn2), an O that was chosen at random, apart from its cell's others", "charges": [{"charge": "+1", "start": {"vacant_O_site_in_the_perfect_film": {"its_metals_(and_how_many_O_each_has)": "Ga at 1.84 Å (4 O), Zn at 2.05 Å (4 O), In at 2.14 Å (6 O), Zn at 2.18 Å (4 O)", "Bader_charge_e": -1.32, "electron's_potential_energy_over_the_mean_at_O_eV": -0.22}, "hydrogen_is": "H on metal", "hydrogen": [{"nearest_O_Å": 2.844, "its_metals": "Zn at 1.69 Å (3 O), In at 1.92 Å (5 O)", "Bader_charge_e": -0.43}]}, "search": "54 relaxations at neighbouring places, 36 NEBs and 41 saddles", "hops": [{"hop": "from H on metal to a hydroxyl", "saddles_on_the_way": 1, "H_moves_Å": [2.61], "film's_change": {"furthest_move": "Zn by 1.24 Å", "move_over_0.5_Å": "1 Zn", "bonds_broken": "1 Zn–O", "bonds_made": "1 Zn–O"}, "saddle": {"its_unstable_mode_moves_most": "H", "hydrogen": [{"nearest_O_Å": 1.603, "its_metals": "Zn at 1.72 Å (3 O)", "Bader_charge_e": -0.03}], "atoms_within_3.5_Å_of_the_moving_H_xyz": "H 0.00 0.00 0.00; O -0.34 -1.19 1.02; Zn -0.88 0.08 -1.47; O -1.35 -1.78 -1.58; Zn -1.42 2.36 -0.09; Zn -0.61 -2.76 -0.05; O -2.63 1.04 -0.78; Ga -1.68 -1.09 2.22; O 2.19 1.33 1.55; O 2.74 -1.25 -0.28; In 1.16 1.93 -2.10; O -1.16 2.66 1.78; Ga 3.35 0.35 0.56; O -0.55 1.13 -3.25", "imaginary_wavenumber_cm⁻¹": 1176}, "end": {"hydrogen_is": "a hydroxyl", "hydrogen": [{"nearest_O_Å": 0.968, "next_O_Å": 2.59, "between_those_O_Å": 3.54, "nearest_O's_metals": "Ga at 1.84 Å (4 O), Zn at 1.97 Å (4 O)", "Bader_charge_e": 0.62}], "trapped_electrons": {"of_the_highest_filled_level": "In with 5 O has 22% (and gains 0.66 e), Zn with 3 O has 4% (and gains 0.11 e)", "closest_of_those_metals": "In–Zn at 3.00 Å, against 3.03 in the perfect film"}}, "end_over_the_start_eV": {"r²SCAN": -0.28, "HSE06": -0.25, "DD-PBE0": -0.15, "HISS": 0.06, "HSE06, relaxed": -0.31}, "barrier_eV": {"r²SCAN": 1.44, "HSE06": 1.62, "DD-PBE0": 1.69, "HISS": 1.96, "HSE06, relaxed": 1.61}, "barrier's_range_across_methods": {"eV": 0.51, "percent_of_their_mean": 31}, "zero-point_change_eV": -0.11, "rates": {"100 °C": {"prefactor_THz": 3000.0, "log10_of_the_rate_per_second": {"r²SCAN": -4.0, "HSE06": -6.4, "DD-PBE0": -7.3, "HISS": -11.0, "HSE06, relaxed": -6.3}, "range_in_decades": 6.9, "H's_rate_over_D's": 3.3}, "250 °C": {"prefactor_THz": 1000.0, "log10_of_the_rate_per_second": {"r²SCAN": 1.1, "HSE06": -0.6, "DD-PBE0": -1.3, "HISS": -3.8, "HSE06, relaxed": -0.5}, "range_in_decades": 4.9, "H's_rate_over_D's": 2.1}, "400 °C": {"prefactor_THz": 690.0, "log10_of_the_rate_per_second": {"r²SCAN": 4.0, "HSE06": 2.7, "DD-PBE0": 2.2, "HISS": 0.2, "HSE06, relaxed": 2.8}, "range_in_decades": 3.8, "H's_rate_over_D's": 1.8}}, "notes": ["At the end, in r²SCAN, the highest filled level lies over the conduction edge or within 0.3 eV of it, so in a larger cell the band may take its electrons."]}, {"hop": "from H on metal to a hydroxyl", "saddles_on_the_way": 3, "H_moves_Å": [4.0], "film's_change": {"furthest_move": "Ga by 2.10 Å", "move_over_0.5_Å": "1 Ga, 2 Zn and 6 O", "bonds_broken": "3 Ga–O and 4 Zn–O", "bonds_made": "2 Ga–O and 2 Zn–O"}, "saddle": {"its_unstable_mode_moves_most": "H", "hydrogen": [{"nearest_O_Å": 1.499, "its_metals": "Ga at 1.82 Å (3 O), In at 2.19 Å (5 O)", "Bader_charge_e": -0.06}], "atoms_within_3.5_Å_of_the_moving_H_xyz": "H 0.00 0.00 0.00; O 1.42 -0.23 -0.41; Ga -1.10 -0.89 1.15; In -1.30 1.15 -1.34; O -0.19 -2.39 0.38; O 0.47 2.44 -0.74; Ga 1.91 1.38 -1.15; O -0.50 -0.56 -2.60; In 0.57 -2.10 -1.68; O -0.74 0.15 2.66; Zn 3.29 -0.99 -0.34", "imaginary_wavenumber_cm⁻¹": 1256}, "end": {"hydrogen_is": "a hydroxyl", "hydrogen": [{"nearest_O_Å": 0.975, "next_O_Å": 2.26, "between_those_O_Å": 2.84, "nearest_O's_metals": "Ga at 1.84 Å (4 O), Zn at 1.99 Å (4 O)", "Bader_charge_e": 0.62}], "trapped_electrons": {"of_the_highest_filled_level": "Ga with 3 O has 17% (and gains 0.75 e), In with 5 O has 10% (and gains 0.42 e)", "closest_of_those_metals": "Ga–In at 2.88 Å, against 3.60 in the perfect film"}}, "end_over_the_start_eV": {"r²SCAN": -0.52, "HSE06": -0.66, "DD-PBE0": -0.64, "HISS": -0.58, "HSE06, relaxed": -0.67}, "barrier_eV": {"r²SCAN": 1.5, "HSE06": 1.54, "DD-PBE0": 1.6, "HISS": 1.79, "HSE06, relaxed": 1.54}, "barrier's_range_across_methods": {"eV": 0.29, "percent_of_their_mean": 18}, "zero-point_change_eV": -0.1, "rates": {"100 °C": {"prefactor_THz": 19000.0, "log10_of_the_rate_per_second": {"r²SCAN": -4.0, "HSE06": -4.6, "DD-PBE0": -5.4, "HISS": -7.9, "HSE06, relaxed": -4.6}, "range_in_decades": 3.9, "H's_rate_over_D's": 3.4}, "250 °C": {"prefactor_THz": 6300.0, "log10_of_the_rate_per_second": {"r²SCAN": 1.3, "HSE06": 0.9, "DD-PBE0": 0.4, "HISS": -1.5, "HSE06, relaxed": 0.9}, "range_in_decades": 2.8, "H's_rate_over_D's": 2.0}, "400 °C": {"prefactor_THz": 4200.0, "log10_of_the_rate_per_second": {"r²SCAN": 4.4, "HSE06": 4.1, "DD-PBE0": 3.6, "HISS": 2.2, "HSE06, relaxed": 4.1}, "range_in_decades": 2.2, "H's_rate_over_D's": 1.7}}, "notes": ["Its prefactor is unusually large, as the modes are much softer at the saddle. The harmonic rate may be too high, or another of its saddles may limit it."]}, {"hop": "H moves among the metals", "saddles_on_the_way": 1, "H_moves_Å": [3.13], "film's_change": {"furthest_move": "O by 1.10 Å", "move_over_0.5_Å": "1 O", "bonds_broken": "1 In–O", "bonds_made": "1 Ga–O"}, "saddle": {"its_unstable_mode_moves_most": "H", "hydrogen": [{"nearest_O_Å": 2.424, "its_metals": "In at 1.95 Å (5 O), In at 2.03 Å (6 O)", "Bader_charge_e": -0.44}], "atoms_within_3.5_Å_of_the_moving_H_xyz": "H 0.00 0.00 0.00; In 1.92 -0.21 0.28; In -0.46 0.87 -1.77; O 1.59 1.76 -0.53; O 1.29 -1.96 -0.78; O -1.98 -0.54 -1.66; O -2.35 -0.74 1.18; Zn -1.90 -1.99 -0.37; O -1.24 2.47 -0.68; O 1.87 -0.01 2.44; Zn -2.24 0.88 2.13; In 0.37 3.26 0.41", "imaginary_wavenumber_cm⁻¹": 75}, "end": {"hydrogen_is": "H on metal", "hydrogen": [{"nearest_O_Å": 2.338, "its_metals": "In at 1.80 Å (4 O), In at 1.96 Å (5 O)", "Bader_charge_e": -0.42}]}, "end_over_the_start_eV": {"r²SCAN": 1.84, "HSE06": 1.76, "DD-PBE0": 1.74, "HISS": 1.69}, "barrier_eV": {"r²SCAN": 2.0, "HSE06": 1.95, "DD-PBE0": 1.94, "HISS": 1.92, "HSE06, relaxed": 1.96}, "barrier's_range_across_methods": {"eV": 0.08, "percent_of_their_mean": 4}, "zero-point_change_eV": 0.02, "rates": {"100 °C": {"prefactor_THz": 7.7, "log10_of_the_rate_per_second": {"r²SCAN": -14.2, "HSE06": -13.5, "DD-PBE0": -13.3, "HISS": -13.1, "HSE06, relaxed": -13.6}, "range_in_decades": 1.1, "H's_rate_over_D's": 1.1}, "250 °C": {"prefactor_THz": 9.0, "log10_of_the_rate_per_second": {"r²SCAN": -6.3, "HSE06": -5.9, "DD-PBE0": -5.8, "HISS": -5.6, "HSE06, relaxed": -5.9}, "range_in_decades": 0.8, "H's_rate_over_D's": 1.1}, "400 °C": {"prefactor_THz": 9.6, "log10_of_the_rate_per_second": {"r²SCAN": -2.0, "HSE06": -1.6, "DD-PBE0": -1.6, "HISS": -1.4, "HSE06, relaxed": -1.7}, "range_in_decades": 0.6, "H's_rate_over_D's": 1.1}}, "notes": ["At the end, relaxing in HSE06 led to another structure, with a move of 2.7 Å, so that has no value."]}]}], "note_on_the_runs": "A run of rough relaxations has up to four, with the time of all and the steps of the longest.", "run_times": ["rough r²SCAN relaxations of a search, in our DFT code, 18 runs (168 atoms): 352 to 649 s each on 8 vCPUs (AMD EPYC).", "rough r²SCAN bands, with their saddles and descents, in our DFT code, 36 runs (168 atoms): 152 to 1,828 s each on 8 vCPUs (AMD EPYC, Intel Xeon).", "r²SCAN saddle search and single point, in our DFT code, 3 runs (168 atoms): 326 to 544 s each on 8 vCPUs (AMD EPYC, Intel Xeon).", "single points in HSE06, DD-PBE0, HISS, with the search for lower states, in our DFT code, 6 runs (168 atoms): 37 to 134 s each on one H200.", "HSE06 saddle search and single point, in our DFT code, 3 runs (168 atoms): 27 to 37 s each on one H200.", "r²SCAN relaxation and single point, in our DFT code, 3 runs (168 atoms): 215 to 497 s each on 8 vCPUs (AMD EPYC).", "HSE06 relaxation and single point, in our DFT code, 3 runs (168 atoms): 26 to 29 s each on one H200.", "the whole cell's rough r²SCAN force constants, by finite differences, in our DFT code, 4 runs (168 atoms): 169 to 206 s each on one H200."]}